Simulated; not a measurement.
{"material": "Fm-3m Co₂MnSi(110) on Fd-3m La₂Hf₂O₇(110)", "family": "metals on semiconductors and insulators", "design": {"substrate": "La2Hf2O7", "film": "Co2MnSi", "fit": 1}, "method": "One abrupt interface between two stoichiometric slabs in vacuum, at 0 K, with the film strained to the substrate. Indices are on the axes of each space group's standard setting. Each crystal was relaxed beforehand in r²SCAN+rVV10 in VASP. The learned potential PET-MAD ranked its faces and endings, and with D3 chose the arrangement, and but for magnetic metals and some other magnets set the film's thinning and inner displacements and each slab's far face, which DFT holds as they are. r²SCAN+rVV10 in our DFT code (PAW, 480 eV, dipole correction) relaxed up to 6 Å on each side of the interface, and the same atoms of each slab alone, for up to three pairs of endings. The values are those of the pair with the highest work of separation less the cost of its two cuts, which is the potential's less what the bare slabs gain in DFT. Band edges are those of the unstrained bulk crystals in HSE06, plus any spin–orbit shift from r²SCAN in VASP, lined up by the atoms' potentials in each slab's middle, and followed to the interface along any field there.", "check_against_measurements": {"summary": "The barriers were compared with published measurements on 249 pairs, whatever face was measured and with a pair's two barriers related by its measured gap, and were 0.45 eV off for electrons and 0.53 for holes (root mean square), with the largest misses on wide gaps. Their differences between two substrates under one metal beat predicting none, though for electrons only narrowly without the gaps of over 5 eV, but those between two metals on one substrate didn't: they were 0.44 eV off against 0.38, though 70% of those measured at 0.2 eV or more had the right sign. The works were compared with those of 62 pairs, mostly from liquid drops on ceramics or glass and then raised by 28% (the median by which the solid metals' calculated surface energies exceed their liquids' measured surface tensions), and were 0.76 J/m² too high on average, most of all on nitrides, SiC and diamond, and their differences were worse than predicting none (1.04 against 0.54 J/m²). The dipole is unchecked. Where two metals' barriers were calculated to differ by 0.65 eV or more, the measured difference was typically a third of that, so a ranking of metals is the calculation's, and may not hold in real contacts. The 25 electron barriers that were calculated at 0.6 eV or less, with 1.5 eV or more for holes, were 0.5 eV too low on average. About a fifth of the library was added after this comparison: most of its magnets, ordered alloys and semimetals, every crystal of over 24 atoms, and those with Pr, Nd or a noble gas. Eleven electron barriers with those metals, seven of them Cr's, were then 0.77 eV off, or 0.43 without Cr on BN, which was 2.2 eV too low. Three more were stopped unfinished.", "properties": {"electron barrier": {"bar": "missed, with an error in a change of substrate of 0.63 eV, against a bar of 0.40 and 1.31 for predicting no change", "least_change_taken_as_resolved": "0.65 eV"}, "hole barrier": {"bar": "missed, with an error in a change of substrate of 0.80 eV, against a bar of 0.40 and 1.71 for predicting no change", "least_change_taken_as_resolved": "0.8 eV"}}, "failed": {"a barrier's change between two metals on one substrate": "an error of 0.44 eV, against a bar of 0.40 and 0.38 for predicting no change", "work of separation": "an error in a change of 1.04 J/m², against a bar of 0.45 and 0.54 for predicting no change"}}, "known_limit": "Against measurements of liquid metals on crystals with a gap, this method's works of separation did worse than predicting no change. They are those of ideal, clean faces, and can be many times the measured ones, above all on diamond, SiC and nitrides. Our DFT code often warns that a k-mesh, which is shifted off Γ, lacks the crystal's symmetry. For 107 bulk crystals with that warning, the HSE06 gaps were within 0.1 eV of VASP's. Its effect on the slabs is untested.", "warnings": ["Nothing tests how far the two crystals would react in time, or whether this interface could be grown. Other faces, endings or oxygen contents can give very different values."], "caution": "Some of these results are doubtful; see the notes after them.", "substrate": {"formula": "La2Hf2O7", "space_group": "Fd-3m", "lattice_lengths_A": [10.736, 10.736, 10.736], "face": "(110)", "cells_in_the_ending": 1, "outer_planes_before_relaxing": "O₂, LaHf at 0.3 Å, O₂ at 0.7 Å, La₂Hf₂O₆ at 2.2 Å (the cut goes through a plane of O₄, and leaves it partly filled, with O₂)", "on_the_relaxed_bare_face": "each element's outermost atom lies at a depth of 0.0 Å for O, 0.2 Å for La and 0.3 Å for Hf", "hse06_gap_eV": 5.9, "r2scan_rvv10_gap_without_spin_orbit_coupling_eV": 4.76, "spin_orbit_coupling_included": true, "bare_ionisation_energy_eV": 6.66, "bare_electron_affinity_eV": 0.76}, "film": {"formula": "Co2MnSi", "space_group": "Fm-3m", "lattice_lengths_A": [5.573, 5.573, 5.573], "face": "(110)", "cells_in_the_ending": 1, "outer_planes_before_relaxing": "Co₂MnSi, Co₂MnSi at 2.0 Å", "on_the_relaxed_bare_face": "each element's outermost atom lies at a depth of 0.0 Å for Mn, 0.2 Å for Co and 0.2 Å for Si", "note": "The lattice lengths are the unstrained crystal's, and the bare levels the strained film's.", "bare_work_function_eV": 4.76}, "fit": "4 cells of Co₂MnSi(110) on 1 of La₂Hf₂O₇(110), with [1-10] along [1-10], in 81.5 Å² and 206 atoms; the film is strained by −3.7% and −3.7% in the plane and +4.0% along its normal", "values": {"electron_barrier_eV": 2.66, "hole_barrier_eV": 3.25, "work_of_separation_J_per_m2": 1.07, "shortest_distance_across_A": 1.84, "interface_dipole_eV": 1.35}, "standard_errors": {}, "definitions": {"electron_barrier_eV": "The substrate's conduction edge less the Fermi level.", "hole_barrier_eV": "The Fermi level less the substrate's valence edge.", "work_of_separation_J_per_m2": "The energy to part the interface into two relaxed slabs, with the film still strained.", "shortest_distance_across_A": "The shortest distance between an atom of the substrate and one of the film.", "interface_dipole_eV": "How far joining raises the film's levels against the substrate's, from where a common vacuum level puts them."}, "search": ["the learned potential PET-MAD, with D3's dispersion, relaxed 32 placings, and has a work of separation of 0.85 J/m² for this one", "La₂Hf₂O₇ ends, before relaxing and in one cell of its face, in O₂, LaHf at 0.3 Å, O₂ at 0.7 Å, La₂Hf₂O₆ at 2.2 Å (the cut goes through a plane of O₄, and leaves it partly filled, with O₂)", "Co₂MnSi ends, before relaxing and in one cell of its face, in Co₂MnSi, Co₂MnSi at 2.0 Å", "the potential has no spin, and was given Ni in place of Co", "in the search, ferromagnetic Co₂MnSi kept its bulk's structure throughout"], "other_endings": [], "bonding": "shortest distance across 1.84 Å (Mn–O, the film's atom first); contacts within 1.17 times their covalent radii and 0.7 Å of both atoms' shortest: Mn–O 2.5 per nm² at 1.84 Å, Co–Hf 1.2 per nm² at 2.76 Å, Co–La 2.5 per nm² at 2.87–3.53 Å, Si–La 2.5 per nm² at 3.50 Å", "structure": {"cell_A": [[7.592, 0.0, 0.0], [0.0, 10.736, 0.0], [0.0, 0.0, 44.8]], "symbols": "O O La Hf O O La La Hf Hf O O O O O O O O O O La La Hf Hf O O O O La La Hf Hf O O O O O O O O O O La La Hf Hf O O O O La La Hf Hf O O O O O O O O O O La La Hf Hf O O O O La La Hf Hf O O O O O O O O O O La La Hf Hf O O O O La La Hf Hf O O O O O O O O La Hf O O Co Co Mn Si Co Co Mn Si Co Co Mn Si Co Co Mn Si Co Co Mn Si Co Co Mn Si Co Co Mn Si Co Co Mn Si Co Co Mn Si Co Co Mn Si Co Co Mn Si Co Co Mn Si Co Co Mn Si Co Co Mn Si Co Co Mn Si Co Co Mn Si Co Co Mn Si Co Co Mn Si Co Co Mn Si Co Co Mn Si Co Co Mn Si Co Co Mn Si Co Co Mn Si Co Co Mn Si", "substrate_atoms": 110, "positions_from_the_learned_potential_A": [[5.9, 8.11, 6.51], [1.69, 8.11, 6.5], [3.79, 9.57, 6.71], [7.59, 9.23, 6.85], [1.48, 0.01, 7.06], [6.12, 0.01, 7.06], [1.92, 6.7, 8.47], [5.67, 6.7, 8.47], [1.8, 1.2, 8.66], [5.79, 1.2, 8.66], [3.79, 8.3, 8.53], [0.0, 5.51, 8.61], [0.0, 2.12, 8.59], [3.8, 0.72, 8.34], [0.0, 8.55, 8.66], [3.8, 5.18, 8.58], [1.58, 10.7, 10.17], [2.26, 2.7, 10.03], [5.34, 2.7, 10.03], [6.01, 10.7, 10.17], [7.59, 4.04, 10.33], [3.8, 9.26, 10.57], [7.59, 9.32, 10.56], [3.79, 4.1, 10.35], [6.01, 8.07, 10.84], [5.35, 5.36, 10.85], [2.24, 5.36, 10.85], [1.58, 8.07, 10.84], [5.69, 1.34, 12.38], [1.9, 1.34, 12.38], [5.69, 6.71, 12.38], [1.9, 6.71, 12.38], [7.59, 2.68, 12.38], [3.8, 10.74, 12.38], [3.8, 7.57, 12.38], [0.0, 5.85, 12.38], [3.8, 3.16, 12.38], [0.0, 10.26, 12.38], [5.35, 5.37, 13.93], [6.03, 8.05, 13.93], [1.56, 8.05, 13.93], [2.24, 5.37, 13.93], [3.8, 9.39, 14.27], [0.0, 4.03, 14.27], [3.8, 4.03, 14.27], [0.0, 9.39, 14.27], [2.24, 2.68, 14.61], [1.56, 10.74, 14.61], [6.03, 10.74, 14.61], [5.35, 2.68, 14.61], [1.9, 6.71, 16.17], [5.69, 6.71, 16.17], [1.9, 1.34, 16.17], [5.69, 1.34, 16.17], [3.8, 8.05, 16.17], [0.0, 5.37, 16.17], [0.0, 2.2, 16.17], [3.8, 0.48, 16.17], [0.0, 8.53, 16.17], [3.8, 4.89, 16.17], [1.56, 0.0, 17.73], [2.24, 2.68, 17.73], [5.35, 2.68, 17.73], [6.03, 0.0, 17.73], [0.0, 4.03, 18.07], [3.8, 9.39, 18.07], [0.0, 9.39, 18.07], [3.8, 4.03, 18.07], [6.03, 8.05, 18.41], [5.35, 5.37, 18.41], [2.24, 5.37, 18.41], [1.56, 8.05, 18.41], [5.67, 1.41, 19.94], [1.93, 1.43, 19.95], [5.71, 6.67, 19.96], [1.88, 6.67, 19.96], [0.0, 2.71, 19.99], [3.8, 0.01, 19.96], [3.8, 7.55, 19.94], [0.0, 5.84, 19.94], [3.79, 3.2, 19.99], [7.59, 10.24, 19.99], [5.36, 5.39, 21.52], [6.04, 8.07, 21.47], [1.56, 8.07, 21.48], [2.24, 5.4, 21.53], [3.8, 9.18, 21.71], [7.58, 4.09, 22.0], [3.8, 4.12, 21.99], [0.0, 9.32, 21.82], [2.22, 2.75, 22.2], [1.62, 10.72, 22.15], [5.97, 10.72, 22.15], [5.37, 2.75, 22.2], [1.94, 6.64, 24.0], [5.66, 6.63, 24.04], [1.81, 1.29, 23.6], [5.78, 1.28, 23.6], [3.8, 8.15, 23.76], [0.0, 5.48, 23.8], [7.59, 2.19, 23.74], [3.8, 1.06, 24.06], [7.59, 8.44, 23.77], [3.8, 5.11, 23.8], [1.49, 10.68, 25.06], [6.1, 10.68, 25.06], [3.78, 9.73, 25.48], [0.0, 9.34, 25.56], [5.86, 8.14, 26.05], [1.74, 8.15, 26.04], [5.7, 9.6, 38.3], [5.7, 1.55, 38.3], [0.0, 0.21, 38.3], [0.0, 2.89, 38.3], [0.0, 1.55, 36.25], [0.0, 9.6, 36.25], [5.7, 2.89, 36.25], [5.7, 0.21, 36.25], [5.7, 9.6, 34.2], [5.7, 1.55, 34.2], [0.0, 0.21, 34.2], [0.0, 2.89, 34.2], [0.0, 1.55, 32.15], [0.0, 9.6, 32.15], [5.7, 2.89, 32.15], [5.7, 0.21, 32.15], [5.7, 9.6, 30.1], [5.7, 1.55, 30.1], [0.0, 0.21, 30.1], [0.0, 2.89, 30.1], [0.0, 1.55, 28.05], [0.0, 9.6, 28.05], [5.7, 2.89, 28.05], [5.7, 0.21, 28.05], [5.7, 4.23, 38.3], [5.7, 6.92, 38.3], [0.0, 5.57, 38.3], [0.0, 8.26, 38.3], [0.0, 6.92, 36.25], [0.0, 4.23, 36.25], [5.7, 8.26, 36.25], [5.7, 5.57, 36.25], [5.7, 4.23, 34.2], [5.7, 6.92, 34.2], [0.0, 5.57, 34.2], [0.0, 8.26, 34.2], [0.0, 6.92, 32.15], [0.0, 4.23, 32.15], [5.7, 8.26, 32.15], [5.7, 5.57, 32.15], [5.7, 4.23, 30.1], [5.7, 6.92, 30.1], [0.0, 5.57, 30.1], [0.0, 8.26, 30.1], [0.0, 6.92, 28.05], [0.0, 4.23, 28.05], [5.7, 8.26, 28.05], [5.7, 5.57, 28.05], [1.9, 9.6, 38.3], [1.9, 1.55, 38.3], [3.8, 0.21, 38.3], [3.8, 2.89, 38.3], [3.8, 1.55, 36.25], [3.8, 9.6, 36.25], [1.9, 2.89, 36.25], [1.9, 0.21, 36.25], [1.9, 9.6, 34.2], [1.9, 1.55, 34.2], [3.8, 0.21, 34.2], [3.8, 2.89, 34.2], [3.8, 1.55, 32.15], [3.8, 9.6, 32.15], [1.9, 2.89, 32.15], [1.9, 0.21, 32.15], [1.9, 9.6, 30.1], [1.9, 1.55, 30.1], [3.8, 0.21, 30.1], [3.8, 2.89, 30.1], [3.8, 1.55, 28.05], [3.8, 9.6, 28.05], [1.9, 2.89, 28.05], [1.9, 0.21, 28.05], [1.9, 4.23, 38.3], [1.9, 6.92, 38.3], [3.8, 5.57, 38.3], [3.8, 8.26, 38.3], [3.8, 6.92, 36.25], [3.8, 4.23, 36.25], [1.9, 8.26, 36.25], [1.9, 5.57, 36.25], [1.9, 4.23, 34.2], [1.9, 6.92, 34.2], [3.8, 5.57, 34.2], [3.8, 8.26, 34.2], [3.8, 6.92, 32.15], [3.8, 4.23, 32.15], [1.9, 8.26, 32.15], [1.9, 5.57, 32.15], [1.9, 4.23, 30.1], [1.9, 6.92, 30.1], [3.8, 5.57, 30.1], [3.8, 8.26, 30.1], [3.8, 6.92, 28.05], [3.8, 4.23, 28.05], [1.9, 8.26, 28.05], [1.9, 5.57, 28.05]], "relaxed_positions_A": [[5.9, 8.11, 6.51], [1.69, 8.11, 6.5], [3.79, 9.57, 6.71], [7.59, 9.23, 6.85], [1.48, 0.01, 7.06], [6.12, 0.01, 7.06], [1.92, 6.7, 8.47], [5.67, 6.7, 8.47], [1.8, 1.2, 8.66], [5.79, 1.2, 8.66], [3.79, 8.3, 8.53], [0.0, 5.51, 8.61], [0.0, 2.12, 8.59], [3.8, 0.72, 8.34], [0.0, 8.55, 8.66], [3.8, 5.18, 8.58], [1.58, 10.7, 10.17], [2.26, 2.7, 10.03], [5.34, 2.7, 10.03], [6.01, 10.7, 10.17], [7.59, 4.04, 10.33], [3.8, 9.26, 10.57], [7.59, 9.32, 10.56], [3.79, 4.1, 10.35], [6.01, 8.07, 10.84], [5.35, 5.36, 10.85], [2.24, 5.36, 10.85], [1.58, 8.07, 10.84], [5.69, 1.34, 12.38], [1.9, 1.34, 12.38], [5.69, 6.71, 12.38], [1.9, 6.71, 12.38], [7.59, 2.68, 12.38], [3.8, 10.74, 12.38], [3.8, 7.57, 12.38], [0.0, 5.85, 12.38], [3.8, 3.16, 12.38], [0.0, 10.26, 12.38], [5.35, 5.37, 13.93], [6.03, 8.05, 13.93], [1.56, 8.05, 13.93], [2.24, 5.37, 13.93], [3.8, 9.39, 14.27], [0.0, 4.03, 14.27], [3.8, 4.03, 14.27], [0.0, 9.39, 14.27], [2.24, 2.68, 14.61], [1.56, 10.74, 14.61], [6.03, 10.74, 14.61], [5.35, 2.68, 14.61], [1.9, 6.71, 16.17], [5.69, 6.71, 16.17], [1.9, 1.34, 16.17], [5.69, 1.34, 16.17], [3.8, 8.05, 16.17], [0.0, 5.37, 16.17], [0.0, 2.2, 16.17], [3.8, 0.48, 16.17], [0.0, 8.53, 16.17], [3.8, 4.89, 16.17], [1.56, 0.0, 17.73], [2.24, 2.68, 17.73], [5.35, 2.68, 17.73], [6.03, 0.0, 17.73], [0.0, 4.03, 18.07], [3.8, 9.39, 18.07], [0.0, 9.39, 18.07], [3.8, 4.03, 18.07], [6.03, 8.05, 18.41], [5.35, 5.37, 18.41], [2.24, 5.37, 18.41], [1.56, 8.05, 18.41], [5.67, 1.41, 19.95], [1.92, 1.41, 19.95], [5.71, 6.67, 19.96], [1.88, 6.67, 19.96], [0.0, 2.71, 19.99], [3.8, 0.02, 19.96], [3.8, 7.56, 19.96], [-0.0, 5.86, 19.94], [3.8, 3.2, 19.99], [7.59, 10.24, 19.99], [5.36, 5.37, 21.51], [6.04, 8.04, 21.52], [1.55, 8.04, 21.52], [2.23, 5.37, 21.51], [3.8, 9.22, 21.73], [7.59, 4.06, 22.01], [3.8, 4.11, 22.0], [-0.0, 9.32, 21.84], [2.22, 2.72, 22.23], [1.62, 10.71, 22.19], [5.97, 10.71, 22.19], [5.37, 2.72, 22.23], [1.93, 6.69, 23.85], [5.66, 6.68, 23.85], [1.81, 1.28, 23.64], [5.78, 1.28, 23.64], [3.8, 8.24, 23.77], [-0.0, 5.5, 23.74], [7.59, 2.18, 23.75], [3.8, 1.0, 24.06], [7.59, 8.53, 23.78], [3.8, 5.15, 23.76], [1.48, 10.7, 25.15], [6.11, 10.7, 25.15], [3.8, 9.75, 25.55], [0.0, 9.38, 25.62], [5.85, 8.07, 25.93], [1.74, 8.07, 25.93], [5.69, 9.37, 38.38], [5.69, 1.31, 38.38], [-0.0, -0.03, 38.38], [-0.0, 2.66, 38.38], [-0.0, 1.31, 36.33], [-0.0, 9.37, 36.33], [5.69, 2.66, 36.33], [5.69, -0.03, 36.33], [5.69, 9.37, 34.28], [5.69, 1.31, 34.28], [-0.0, -0.03, 34.28], [-0.0, 2.66, 34.28], [-0.0, 1.31, 32.27], [-0.0, 9.37, 32.28], [5.69, 2.66, 32.26], [5.69, -0.03, 32.26], [5.7, 9.32, 30.26], [5.69, 1.34, 30.26], [0.0, -0.02, 30.31], [0.0, 2.66, 30.19], [0.0, 1.21, 28.3], [0.0, 9.38, 28.38], [5.68, 2.63, 28.05], [5.7, -0.1, 28.34], [5.69, 4.0, 38.38], [5.69, 6.68, 38.38], [-0.0, 5.34, 38.38], [-0.0, 8.02, 38.38], [-0.0, 6.68, 36.33], [-0.0, 4.0, 36.33], [5.69, 8.02, 36.33], [5.69, 5.34, 36.33], [5.69, 4.0, 34.28], [5.69, 6.68, 34.28], [-0.0, 5.34, 34.28], [-0.0, 8.02, 34.28], [-0.0, 6.67, 32.27], [-0.0, 4.01, 32.26], [5.69, 8.02, 32.27], [5.69, 5.34, 32.24], [5.69, 3.98, 30.23], [5.69, 6.73, 30.23], [0.0, 5.34, 30.26], [0.0, 8.02, 30.26], [0.0, 6.67, 28.33], [0.0, 4.08, 28.26], [5.71, 8.03, 27.77], [5.69, 5.38, 28.28], [1.9, 9.37, 38.38], [1.9, 1.31, 38.38], [3.8, -0.03, 38.38], [3.8, 2.66, 38.38], [3.8, 1.31, 36.33], [3.8, 9.37, 36.33], [1.9, 2.66, 36.33], [1.9, -0.03, 36.33], [1.9, 9.37, 34.28], [1.9, 1.31, 34.28], [3.8, -0.03, 34.28], [3.8, 2.66, 34.28], [3.8, 1.31, 32.28], [3.8, 9.37, 32.28], [1.9, 2.66, 32.26], [1.9, -0.03, 32.26], [1.9, 9.32, 30.26], [1.9, 1.34, 30.26], [3.8, -0.03, 30.32], [3.8, 2.66, 30.19], [3.8, 1.18, 28.33], [3.8, 9.39, 28.4], [1.91, 2.63, 28.05], [1.89, -0.1, 28.34], [1.9, 4.0, 38.38], [1.9, 6.68, 38.38], [3.8, 5.34, 38.38], [3.8, 8.02, 38.38], [3.8, 6.68, 36.33], [3.8, 4.0, 36.33], [1.9, 8.02, 36.33], [1.9, 5.34, 36.33], [1.9, 4.0, 34.28], [1.9, 6.68, 34.28], [3.8, 5.34, 34.28], [3.8, 8.02, 34.28], [3.8, 6.67, 32.27], [3.8, 4.01, 32.25], [1.9, 8.02, 32.27], [1.9, 5.34, 32.24], [1.9, 3.98, 30.23], [1.9, 6.72, 30.23], [3.8, 5.35, 30.25], [3.8, 8.01, 30.25], [3.8, 6.67, 28.32], [3.8, 4.09, 28.25], [1.88, 8.03, 27.77], [1.9, 5.38, 28.28]], "largest_force_eV_per_A": 0.057}, "notes_on_the_results": {"warnings": ["La₂Hf₂O₇'s bare levels, and so the dipole, are those of its partly filled plane, and may be far from a real surface's. So may the line-up, where the crystals hardly bond."]}, "run_times": ["structure search with the learned potential PET-MAD and D3 (206 atoms): 352 s on 16 vCPUs (AMD EPYC).", "r²SCAN+rVV10 potentials and edges of a bulk crystal in our DFT code (22 atoms): 9 s on 16 vCPUs (AMD EPYC).", "HSE06 band edges of a bulk crystal in our DFT code (22 atoms): 20 s on 60 vCPUs (AMD EPYC).", "r²SCAN+rVV10 relaxation of a slab in our DFT code, 4 runs (96 to 206 atoms): 100 to 3,603 s each on 16 vCPUs (AMD EPYC, Intel Xeon).", "r²SCAN+rVV10 single point of a slab in our DFT code (206 atoms): 1,205 s on 60 vCPUs (Intel Xeon).", "r²SCAN+rVV10 single point of a slab in our DFT code, 2 runs (96 to 110 atoms): 139 to 380 s each on 16 vCPUs (AMD EPYC)."]}